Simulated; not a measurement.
{"formula": "Fe15Si", "space_group": "Pm-3m", "property": "magnetic ground state among collinear orders", "method": {"name": "r²SCAN", "program": "dft", "known_error": "On metals of V to Ni other than oxides and halides in our tests, it told rightly whether a magnet has a net moment or is an antiferromagnet in 82 of 96, made strong magnets' net moments 14% too large on average, and gave moments to 13 of 22 that have no magnetic order. Its competing phases and elements may have used one too. Put on one zero, their energies agreed within 0.13 meV per atom in nine of ten, but about one magnetic run in fifty ended in another state."}, "notes": ["The moments are spins alone, and a site's is that within a sphere whose radius is about 0.4 of its atom's shortest bond.", "A label such as Fe1 counts that element's sites, in the structure's order.", "Moments that are too large can reverse the polarisation's sign, as they do in iron.", "In our tests r²SCAN made most magnetic metals' net moments too large, a few by over half. A weak moment can be several times too large, and even a large one may not be real."], "caution": "Some of these results are doubtful; see the notes after them.", "values": {"magnetic_order": "ferromagnetic", "kind_of_order_is_decided_in_this_method": true, "net_moment_μB_per_formula_unit": 38.7, "magnetisation_T": 2.42, "site_moments_μB": {"Fe1": 2.76, "Fe2": 2.69, "Fe3": 2.83, "Fe4": 2.69, "Si": -0.14}, "spin_polarisation_at_fermi_level_percent": -38, "list_of_orders": [{"order": "parallel spins", "energy_meV_per_magnetic_atom": 0}, {"order": "spins opposed in none of the Fe2–Fe4 pairs at 2.48 Å, none of the Fe3–Fe4 pairs at 2.48 Å, all of the Fe1–Fe4 pairs at 2.48 Å and all of the Fe1–Fe3 pairs at 2.86 Å", "energy_meV_per_magnetic_atom": 99}, {"order": "spins opposed in 1/4 of the Fe2–Fe4 pairs at 2.48 Å, 1/4 of the Fe3–Fe4 pairs at 2.48 Å, 1/4 of the Fe1–Fe4 pairs at 2.48 Å and 1/3 of the Fe1–Fe3 pairs at 2.86 Å", "energy_meV_per_magnetic_atom": 161}, {"order": "spins opposed in all of the Fe2–Fe4 pairs at 2.48 Å, none of the Fe3–Fe4 pairs at 2.48 Å, none of the Fe1–Fe4 pairs at 2.48 Å and none of the Fe1–Fe3 pairs at 2.86 Å", "energy_meV_per_magnetic_atom": 274}]}, "structure": {"cell": {"a": 5.711}, "sites": [["Fe", "1a", 0, 0, 0], ["Fe", "3c", 0, 0.5, 0.5], ["Fe", "3d", 0.5, 0, 0], ["Fe", "8g", 0.2501, 0.2501, 0.2501], ["Si", "1b", 0.5, 0.5, 0.5]], "relaxed_in": "r²SCAN", "starting_structure": "a guess, made by putting other elements into another crystal's structure, and relaxing or resizing it with learned potentials"}, "ground_state": {"method": "r²SCAN", "program": "dft", "energy_above_hull_meV_per_atom": 0}, "notes_on_the_results": {"notes": ["By their coarse meshes of k-points, the list's energies can be several meV off.", "The polarisation is averaged over about 0.1 eV, and is negative since it favours the minority spin.", "This is the lowest state found from 11 collinear starts. The list's distances and energies, per Fe, are from rougher runs with fewer k-points, on the structure relaxed from parallel spins. The list leaves out further states, from +304 up."]}}